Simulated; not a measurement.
{"series": "On oxides, a metal atom takes 3 Cl and then 1 THF", "what_changes": "the surface", "about": "These values are gathered from the members' own records, and the series may have further members that aren't given here. A pair of members is compared in the methods that have both. The methods disagree on it if two put it in opposite orders, each by more than any stated margin, and it's otherwise too close to tell if one is within that margin. Signs are counted likewise. A percentage is null where the mean size is within the margin. Agreement between methods doesn't show that they're right.", "quantities": [{"quantity": "the energy to take up the last ligand, in eV", "methods_and_checks": ["A model of a step in thermal atomic layer etching. Materials and reagents are varied systematically, so this pair needn't be a known or workable etch. Each value is the energy of its equation's right side less the left, so a large positive one is a very unfavourable step. What isn't in square brackets is a gas. Each gas is the one written molecule, though some would condense or form dimers, as those of Al and Ga do strongly. Plane-wave PAW DFT, with no zero-point terms. Learned potentials proposed the structures, r²SCAN+rVV10 converged them, and any other method is a single point on those. RPBE has no dispersion term, so can put a state that dispersion binds, as it does a large adsorbed molecule, far too high. This sort of step hasn't been checked against measurements on surfaces. With two or more ligands on the atom, one search alone can miss a far lower form. "], "members": [{"member": "bare bixbyite In₂O₃(111)", "note": "[In with 3 Cl, 3 H] + THF → [In with 3 Cl and 1 THF, 3 H]. With 3 Cl, 3 of the surface's own O have changed site. That state's energy includes this, on which the methods can differ much. With 3 Cl, a ligand is mainly bonded to a neighbouring In atom. With 3 Cl and 1 THF, 1 Cl lies under the surface, and no way there was calculated. So that state's energy isn't that of binding on top. With 3 Cl and 1 THF, 2 of the surface's own O have changed site. That state's energy includes this, on which the methods can differ much. THF is tetrahydrofuran. By a learned potential, the surface with 3 Cl on its In atom and 3 H on its O atoms is metastable by about 1.0 eV.", "r²SCAN+rVV10": -0.91, "HSE06-D3(BJ)": -0.88, "rev-vdW-DF2": -0.84, "ωB97M-V": -1.06}, {"member": "bare bixbyite Y₂O₃(111)", "note": "[Y with 3 Cl, 3 H] + THF → [Y with 3 Cl and 1 THF, 3 H]. With 3 Cl, 3 of the surface's own O have changed site. That state's energy includes this, on which the methods can differ much. With 3 Cl and 1 THF, 1 Cl lies under the surface, and no way there was calculated. So that state's energy isn't that of binding on top. With 3 Cl and 1 THF, 2 of the surface's own O have changed site. That state's energy includes this, on which the methods can differ much. THF is tetrahydrofuran. By a learned potential, the surface with 3 Cl and 1 THF on its Y atom and 3 H on its O atoms is metastable by about 1.0 eV.", "r²SCAN+rVV10": -0.39, "HSE06-D3(BJ)": -0.35, "rev-vdW-DF2": -0.39, "RPBE": 0.01, "ωB97M-V": -0.57}, {"member": "bare α-Al₂O₃(0001)", "note": "[Al with 3 Cl, 3 H] + THF → [Al with 3 Cl and 1 THF, 3 H]. With 3 Cl, the Al atom has moved 5.6 Å from its site. With 3 Cl and 1 THF, the Al atom has moved 4.7 Å from its site, and is already partly removed. In r²SCAN+rVV10 the last THF's uptake costs energy. Only forms that hold it on this Al atom were counted, so that state may be a forced one, whose energy includes the cost of opening the site, or a lower form was missed. The bonds that tie the atom to the surface fall from 3 to 1. THF is tetrahydrofuran. By a learned potential, the surface with 3 Cl and 1 THF on its Al atom and 3 H on its O atoms is metastable by about 3.2 eV.", "r²SCAN+rVV10": 1.35, "HSE06-D3(BJ)": 1.32, "rev-vdW-DF2": 1.38, "RPBE": 2.23, "ωB97M-V": 1.27}, {"member": "bare β-Ga₂O₃(010)", "note": "[Ga with 3 Cl, 3 H] + THF → [Ga with 3 Cl and 1 THF, 3 H]. With 3 Cl, 1 of the surface's own O has changed site. That state's energy includes this, on which the methods can differ much. With 3 Cl, the Ga atom has moved 3.7 Å from its site, and is already partly removed. With 3 Cl and 1 THF, 2 of the surface's own O have changed site. That state's energy includes this, on which the methods can differ much. With 3 Cl and 1 THF, the Ga atom has moved 4.3 Å from its site, and is already partly removed. With 3 Cl and 1 THF, a ligand is mainly bonded to a neighbouring Ga atom. THF is tetrahydrofuran. By a learned potential, the surface with 3 Cl and 1 THF on its Ga atom and 3 H on its O atoms is metastable by about 1.0 eV. The whole face can rebuild to a lower form.", "r²SCAN+rVV10": -0.59, "HSE06-D3(BJ)": -0.47, "rev-vdW-DF2": -0.48, "RPBE": 0.31, "ωB97M-V": -0.64}]}, {"quantity": "the energy for the atom to leave with its ligands, in eV", "methods_and_checks": ["A model of a step in thermal atomic layer etching. Materials and reagents are varied systematically, so this pair needn't be a known or workable etch. Each value is the energy of its equation's right side less the left, so a large positive one is a very unfavourable step. What isn't in square brackets is a gas. Each gas is the one written molecule, though some would condense or form dimers, as those of Al and Ga do strongly. Plane-wave PAW DFT, with no zero-point terms. Learned potentials proposed the structures, r²SCAN+rVV10 converged them, and any other method is a single point on those. RPBE has no dispersion term, so can put a state that dispersion binds, as it does a large adsorbed molecule, far too high. This sort of step hasn't been checked against measurements on surfaces. With two or more ligands on the atom, one search alone can miss a far lower form. "], "members": [{"member": "bare bixbyite In₂O₃(111)", "note": "[In with 3 Cl and 1 THF, 3 H] → [vacancy, 3 H] + InCl₃(THF). With 3 Cl and 1 THF, 1 Cl lies under the surface, and no way there was calculated. So that state's energy isn't that of binding on top. With 3 Cl and 1 THF, 2 of the surface's own O have changed site. That state's energy includes this, on which the methods can differ much.", "r²SCAN+rVV10": 3.65, "HSE06-D3(BJ)": 3.53, "rev-vdW-DF2": 2.88, "RPBE": 0.8, "ωB97M-V": 3.81}, {"member": "bare bixbyite Y₂O₃(111)", "note": "[Y with 3 Cl and 1 THF, 3 H] → [vacancy, 3 H] + YCl₃(THF). With 3 Cl and 1 THF, 1 Cl lies under the surface, and no way there was calculated. So that state's energy isn't that of binding on top. With 3 Cl and 1 THF, 2 of the surface's own O have changed site. That state's energy includes this, on which the methods can differ much. By a learned potential, the surface with 3 Cl and 1 THF on its Y atom and 3 H on its O atoms is metastable by about 1.0 eV.", "r²SCAN+rVV10": 6.64, "HSE06-D3(BJ)": 6.75, "rev-vdW-DF2": 5.96, "RPBE": 3.76, "ωB97M-V": 7.06}, {"member": "bare α-Al₂O₃(0001)", "note": "[Al with 3 Cl and 1 THF, 3 H] → [vacancy, 3 H] + AlCl₃(THF). With 3 Cl and 1 THF, the Al atom has moved 4.7 Å from its site, and is already partly removed. In r²SCAN+rVV10 the last THF's uptake costs energy. Only forms that hold it on this Al atom were counted, so that state may be a forced one, whose energy includes the cost of opening the site, or a lower form was missed. The bonds that tie the atom to the surface fall from 3 to 1. By a learned potential, the surface with 3 Cl and 1 THF on its Al atom and 3 H on its O atoms is metastable by about 3.2 eV.", "r²SCAN+rVV10": 2.63, "HSE06-D3(BJ)": 2.92, "rev-vdW-DF2": 2.38, "RPBE": 0.8, "ωB97M-V": 2.69}, {"member": "bare β-Ga₂O₃(010)", "note": "[Ga with 3 Cl and 1 THF, 3 H] → [vacancy, 3 H] + GaCl₃(THF). With 3 Cl and 1 THF, 2 of the surface's own O have changed site. That state's energy includes this, on which the methods can differ much. With 3 Cl and 1 THF, the Ga atom has moved 4.3 Å from its site, and is already partly removed. With 3 Cl and 1 THF, a ligand is mainly bonded to a neighbouring Ga atom. Around the vacancy, 1 of the surface's own O has changed site. That state's energy includes this, on which the methods can differ much. By a learned potential, the surface with 3 Cl and 1 THF on its Ga atom and 3 H on its O atoms is metastable by about 1.0 eV. The whole face can rebuild to a lower form.", "r²SCAN+rVV10": 3.1, "HSE06-D3(BJ)": 3.09, "rev-vdW-DF2": 2.54, "RPBE": 0.76, "ωB97M-V": 3.06}], "agreement": {"margin": 0.03, "all methods but RPBE": {"on_each_member's_sign": {"agree": 4, "disagree": 0}, "on_each_pair's_order": {"agree": 6, "disagree": 0}}, "all methods": {"on_each_member's_sign": {"agree": 4, "disagree": 0}, "on_each_pair's_order": {"agree": 4, "disagree": 1, "too_close_to_tell": 1}}, "HSE06-D3(BJ) against r²SCAN+rVV10": {"on_each_member's_sign": {"agree": 4, "disagree": 0}, "on_each_pair's_order": {"agree": 6, "disagree": 0}, "mean_difference": 0.0675, "mean_absolute_difference_as_percent_of_the_mean_size": 3.3, "mean_absolute_difference_in_changes_between_members_as_percent_of_their_mean_size": 10.7}, "rev-vdW-DF2 against r²SCAN+rVV10": {"on_each_member's_sign": {"agree": 4, "disagree": 0}, "on_each_pair's_order": {"agree": 6, "disagree": 0}, "mean_difference": -0.565, "mean_absolute_difference_as_percent_of_the_mean_size": 14.1, "mean_absolute_difference_in_changes_between_members_as_percent_of_their_mean_size": 13.4}, "ωB97M-V against r²SCAN+rVV10": {"on_each_member's_sign": {"agree": 4, "disagree": 0}, "on_each_pair's_order": {"agree": 6, "disagree": 0}, "mean_difference": 0.15, "mean_absolute_difference_as_percent_of_the_mean_size": 4.2, "mean_absolute_difference_in_changes_between_members_as_percent_of_their_mean_size": 11.8}, "RPBE against r²SCAN+rVV10": {"on_each_member's_sign": {"agree": 4, "disagree": 0}, "on_each_pair's_order": {"agree": 4, "disagree": 1, "too_close_to_tell": 1}, "mean_difference": -2.47, "mean_absolute_difference_as_percent_of_the_mean_size": 61.8, "mean_absolute_difference_in_changes_between_members_as_percent_of_their_mean_size": 29.1}}}, {"quantity": "the energy of the whole removal from this site, in eV", "methods_and_checks": ["A model of a step in thermal atomic layer etching. Materials and reagents are varied systematically, so this pair needn't be a known or workable etch. Each value is the energy of its equation's right side less the left, so a large positive one is a very unfavourable step. What isn't in square brackets is a gas. Each gas is the one written molecule, though some would condense or form dimers, as those of Al and Ga do strongly. Plane-wave PAW DFT, with no zero-point terms. Learned potentials proposed the structures, r²SCAN+rVV10 converged them, and any other method is a single point on those. RPBE has no dispersion term, so can put a state that dispersion binds, as it does a large adsorbed molecule, far too high. This sort of step hasn't been checked against measurements on surfaces. With two or more ligands on the atom, one search alone can miss a far lower form. "], "members": [{"member": "bare bixbyite In₂O₃(111)", "note": "[surface] + 3 HCl + THF → [vacancy, 3 H] + InCl₃(THF).", "r²SCAN+rVV10": -2.5, "HSE06-D3(BJ)": -2.54, "rev-vdW-DF2": -2.28, "RPBE": -2.12, "ωB97M-V": -2.52}, {"member": "bare bixbyite Y₂O₃(111)", "note": "[surface] + 3 HCl + THF → [vacancy, 3 H] + YCl₃(THF).", "r²SCAN+rVV10": -1.79, "HSE06-D3(BJ)": -1.73, "rev-vdW-DF2": -1.58, "RPBE": -1.82, "ωB97M-V": -1.67}, {"member": "bare α-Al₂O₃(0001)", "note": "[surface] + 3 HCl + THF → [vacancy, 3 H] + AlCl₃(THF).", "r²SCAN+rVV10": -3.05, "HSE06-D3(BJ)": -2.79, "rev-vdW-DF2": -2.7, "RPBE": -2.3, "ωB97M-V": -2.9}, {"member": "bare β-Ga₂O₃(010)", "note": "[surface] + 3 HCl + THF → [vacancy, 3 H] + GaCl₃(THF). Around the vacancy, 1 of the surface's own O has changed site. That state's energy includes this, on which the methods can differ much. The whole face can rebuild to a lower form.", "r²SCAN+rVV10": -5.22, "HSE06-D3(BJ)": -5.17, "rev-vdW-DF2": -4.81, "RPBE": -4.59, "ωB97M-V": -5.16}], "agreement": {"margin": 0.03, "all methods but RPBE": {"on_each_member's_sign": {"agree": 4, "disagree": 0}, "on_each_pair's_order": {"agree": 6, "disagree": 0}}, "all methods": {"on_each_member's_sign": {"agree": 4, "disagree": 0}, "on_each_pair's_order": {"agree": 6, "disagree": 0}}, "HSE06-D3(BJ) against r²SCAN+rVV10": {"on_each_member's_sign": {"agree": 4, "disagree": 0}, "on_each_pair's_order": {"agree": 6, "disagree": 0}, "mean_difference": 0.0825, "mean_absolute_difference_as_percent_of_the_mean_size": 3.3, "mean_absolute_difference_in_changes_between_members_as_percent_of_their_mean_size": 8.4}, "rev-vdW-DF2 against r²SCAN+rVV10": {"on_each_member's_sign": {"agree": 4, "disagree": 0}, "on_each_pair's_order": {"agree": 6, "disagree": 0}, "mean_difference": 0.297, "mean_absolute_difference_as_percent_of_the_mean_size": 9.5, "mean_absolute_difference_in_changes_between_members_as_percent_of_their_mean_size": 6.7}, "ωB97M-V against r²SCAN+rVV10": {"on_each_member's_sign": {"agree": 4, "disagree": 0}, "on_each_pair's_order": {"agree": 6, "disagree": 0}, "mean_difference": 0.0775, "mean_absolute_difference_as_percent_of_the_mean_size": 2.8, "mean_absolute_difference_in_changes_between_members_as_percent_of_their_mean_size": 5.3}, "RPBE against r²SCAN+rVV10": {"on_each_member's_sign": {"agree": 4, "disagree": 0}, "on_each_pair's_order": {"agree": 6, "disagree": 0}, "mean_difference": 0.432, "mean_absolute_difference_as_percent_of_the_mean_size": 14.3, "mean_absolute_difference_in_changes_between_members_as_percent_of_their_mean_size": 23.9}}}, {"quantity": "the energy of the whole removal from the bulk crystal, in eV", "methods_and_checks": ["A model of a step in thermal atomic layer etching. Materials and reagents are varied systematically, so this pair needn't be a known or workable etch. Each value is the energy of its equation's right side less the left, so a large positive one is a very unfavourable step. What isn't in square brackets is a gas. Each gas is the one written molecule, though some would condense or form dimers, as those of Al and Ga do strongly. Plane-wave PAW DFT, with no zero-point terms. Learned potentials proposed the structures, r²SCAN+rVV10 converged them, and any other method is a single point on those. RPBE has no dispersion term, so can put a state that dispersion binds, as it does a large adsorbed molecule, far too high. This sort of step hasn't been checked against measurements on surfaces. With two or more ligands on the atom, one search alone can miss a far lower form. "], "members": [{"member": "bare bixbyite In₂O₃(111)", "note": "[In's share of the crystal] + 3 HCl + THF → InCl₃(THF) + 1.5 H₂O. It doesn't depend on the face.", "r²SCAN+rVV10": -1.26, "HSE06-D3(BJ)": -1.4, "rev-vdW-DF2": -1.36, "RPBE": -1.81, "ωB97M-V": -1.34}, {"member": "bare bixbyite Y₂O₃(111)", "note": "[Y's share of the crystal] + 3 HCl + THF → YCl₃(THF) + 1.5 H₂O. It doesn't depend on the face.", "r²SCAN+rVV10": -0.38, "HSE06-D3(BJ)": -0.33, "rev-vdW-DF2": -0.34, "RPBE": -0.94, "ωB97M-V": -0.29}, {"member": "bare α-Al₂O₃(0001)", "note": "[Al's share of the crystal] + 3 HCl + THF → AlCl₃(THF) + 1.5 H₂O. It doesn't depend on the face.", "r²SCAN+rVV10": -0.13, "HSE06-D3(BJ)": -0.03, "rev-vdW-DF2": -0.13, "RPBE": -0.6, "ωB97M-V": -0.06}, {"member": "bare β-Ga₂O₃(010)", "note": "[Ga's share of the crystal] + 3 HCl + THF → GaCl₃(THF) + 1.5 H₂O. It doesn't depend on the face.", "r²SCAN+rVV10": -1.24, "HSE06-D3(BJ)": -1.29, "rev-vdW-DF2": -1.29, "RPBE": -1.67, "ωB97M-V": -1.23}], "agreement": {"margin": 0.03, "all methods but RPBE": {"on_each_member's_sign": {"agree": 3, "disagree": 0, "too_close_to_tell": 1}, "on_each_pair's_order": {"agree": 5, "disagree": 0, "too_close_to_tell": 1}}, "all methods": {"on_each_member's_sign": {"agree": 3, "disagree": 0, "too_close_to_tell": 1}, "on_each_pair's_order": {"agree": 5, "disagree": 0, "too_close_to_tell": 1}}, "HSE06-D3(BJ) against r²SCAN+rVV10": {"on_each_member's_sign": {"agree": 3, "disagree": 0, "too_close_to_tell": 1}, "on_each_pair's_order": {"agree": 5, "disagree": 0, "too_close_to_tell": 1}, "mean_difference": -0.01, "mean_absolute_difference_as_percent_of_the_mean_size": 11.3, "mean_absolute_difference_in_changes_between_members_as_percent_of_their_mean_size": 19.3}, "rev-vdW-DF2 against r²SCAN+rVV10": {"on_each_member's_sign": {"agree": 4, "disagree": 0}, "on_each_pair's_order": {"agree": 5, "disagree": 0, "too_close_to_tell": 1}, "mean_difference": -0.0275, "mean_absolute_difference_as_percent_of_the_mean_size": 6.3, "mean_absolute_difference_in_changes_between_members_as_percent_of_their_mean_size": 11.1}, "ωB97M-V against r²SCAN+rVV10": {"on_each_member's_sign": {"agree": 4, "disagree": 0}, "on_each_pair's_order": {"agree": 5, "disagree": 0, "too_close_to_tell": 1}, "mean_difference": 0.0225, "mean_absolute_difference_as_percent_of_the_mean_size": 8.3, "mean_absolute_difference_in_changes_between_members_as_percent_of_their_mean_size": 13.4}, "RPBE against r²SCAN+rVV10": {"on_each_member's_sign": {"agree": 4, "disagree": 0}, "on_each_pair's_order": {"agree": 5, "disagree": 0, "too_close_to_tell": 1}, "mean_difference": -0.502, "mean_absolute_difference_as_percent_of_the_mean_size": 66.8, "mean_absolute_difference_in_changes_between_members_as_percent_of_their_mean_size": 11.1}}}]}